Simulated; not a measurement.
{"formula": "K3CmO3", "space_group": "Imma", "property": "orbital make-up of the electronic states", "method": {"name": "r²SCAN, with Löwdin's projections of the states", "program": "our DFT code", "known_error": "In our tests on 61 crystals, our DFT code and VASP agreed within 0.05 eV on a centre and 1 point on a share nine times in ten, but another choice of orbitals often changes a share by 10 to 60% of itself, and typically moves a centre by 0.1 eV, or by 0.3 for an early metal's d and 0.7 for a metal's p."}, "notes": ["Our DFT code projects the states on free atoms' orbitals, made orthogonal by Löwdin's method, and our own script averages over energy, so counts and shares are approximate.", "A shell's centre is the mean energy of the middle 80% of its filled states, over all its element's atoms, and its marks are the means around their 10% and 90% points. Its count includes its share of the bonds, so a formally empty shell has one too.", "What a shell has below the lowest energy that is counted, as in the 2s bands of N, O and F, is left out, so its count can be short.", "Energies are from the valence-band top, and states are counted down to −12 eV, or −17 for K 3p. A shell may have gaps between its marks, so its centre is a mean and needn't be a level. Weight in a distant band can pull a mark far out, and the centre too.", "In reality the 5f states of Cm are much changed by spin–orbit coupling and by correlation, which are left out, so their figures are only a rough guide.", "The shares of the highest filled and the lowest empty state are means over any states that are degenerate with them. Those within 0.3 eV can differ, since a flatter band nearby can outweigh that state.", "The d shell of Cm is wide enough to take in part of the neighbours' states, so its weight in the filled states can be too high.", "The remaining notes are on the crystal's structure and ground state.", "Nearly all the compounds of Cm from which the hull is built are copies of like elements' compounds, so a missing competing phase is likelier than usual.", "The ground state's two gaps alone don't show whether spin–orbit coupling has inverted the bands.", "With spin–orbit coupling a gap in r²SCAN is usually too narrow, unless the bands are inverted, so it needn't be nearer the real one than the gap without.", "r²SCAN can choose the wrong magnetic order, or give one to a crystal that really has none."], "caution": "Some of these results are doubtful; see the notes after them.", "structure": {"cell": {"a": 7.007, "b": 7.542, "c": 11.043}, "sites": [["K", "4e", 0, 0.25, 0.22], ["K", "8f", 0.2513, 0, 0], ["Cm", "4e", 0, 0.25, 0.7834], ["O", "4e", 0, 0.25, 0.9777], ["O", "8g", 0.25, 0.5437, 0.25]], "relaxed_in": "r²SCAN", "starting_structure": "a guess, made by putting other elements into another crystal's structure, with its cell estimated from like compounds, by learned potentials and a fit to DFT's volumes"}, "values": {"filled_shells": {"K 3p": {"electrons_per_atom": 5.9, "centre_eV": -14.04, "lower_mark_eV": -14.4, "upper_mark_eV": -13.7}, "Cm 6d": {"electrons_per_atom": 1.4, "centre_eV": -2.39, "lower_mark_eV": -2.9, "upper_mark_eV": -1.3}, "Cm 5f": {"electrons_per_atom": 7.1, "centre_eV": -1.12, "lower_mark_eV": -2.4, "upper_mark_eV": -0.3}, "O 2p": {"electrons_per_atom": 5.1, "centre_eV": -2.06, "lower_mark_eV": -2.8, "upper_mark_eV": -0.9}}, "shares_within_0.3_eV_of_the_valence_band_top_percent": {"Cm 5f": 55, "O 2p": 40, "Cm 6d": 1, "the rest": 4}, "shares_within_0.3_eV_of_the_conduction_band_bottom_percent": {"O 2p": 5, "Cm 5f": 5, "Cm 6d": 5, "the rest": 86}, "shares_of_the_highest_filled_state_percent": {"Cm 5f": 51, "O 2p": 44, "Cm 6d": 1, "the rest": 4}, "shares_of_the_lowest_empty_state_percent": {"Cm 5f": 5, "Cm 6d": 4, "O 2p": 1, "the rest": 90}}, "ground_state": {"method": "r²SCAN", "program": "our DFT code", "energy_above_hull_meV_per_atom": 27, "magnetic_order": "antiferromagnetic"}, "notes_on_the_results": {"notes": ["The highest energy at which K 3p holds most of the states is −13.61 eV, and the next band begins 10.30 eV above that.", "The rest of the states lies in shells that aren't named, such as most elements' outer s, or in no orbital, as between the atoms. At the conduction-band bottom it is so large that the named shells are a poor description. Most metals' empty p shells aren't projected on, so their neighbours' counts and shares take in part of that weight.", "The remaining notes are on the crystal's structure and ground state.", "At its size, the gap in r²SCAN is typically 20 to 40% too narrow, by our tests, and can be under half the real one."]}, "run_times": {"this_property": ["Our DFT code, r²SCAN single point with density of states (14 atoms, 6×6×6 k-mesh, 10×10×10 k-mesh for the density of states, spin-polarised): 76 s on 16 vCPUs (AMD EPYC)."]}}